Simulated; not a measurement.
{"property": "nucleation of a metal on a surface: a small cluster, flat against heaped", "metal": "Ti", "atoms": 4, "substrate": "Cu(100)", "series": ["Ti clusters on Cu(100), by the number of atoms", "Clusters of 4 atoms on Cu(100), by the metal", "Clusters of 4 Ti atoms, by the substrate"], "slab": "The slab was cut from the bulk crystal, and its lowest 32 atoms are held. Its cell has 80 atoms.", "method": "Plane-wave PAW DFT, with a dipole correction, a 3×3 k-mesh and 0.15 eV of Gaussian smearing, from which the energies are extrapolated to none. r²SCAN+rVV10 (cutoff 450 eV) chose the structures. RPBE (420 eV) and PBEsol (420 eV) relaxed those again wherever they give a value, with no wider search. Each of these has its own lattice constant. In the DFT code each final energy had a search for lower electronic states with collinear spins, which doesn't try every magnetic order. There is no spin–orbit, zero-point or thermal term, and no vibrations were calculated. The free atom is in each method's lowest state, which needn't be the real atom's.", "search": "The learned potentials PET-MAD-S v1.6.0 and PET-OMat-S v1.0.0 (with D3) relaxed 200 random, grown and altered starts, and any that split or came within 4.3 Å of its periodic image was dropped. r²SCAN+rVV10 at 450 eV on a 2×2 k-mesh shifted off Γ began to relax 10 of their low structures, and went on with 4, of which 3 had the full settings. A potential also chose some of the relaxations' steps, but every structure here ends on DFT's own forces (at most 0.06 eV/Å, or 0.08 in the other relaxed methods).", "definitions": "A cluster is heaped if an atom sits on top of others, or stands over 1.2 Å above one and clearly further from the slab, so an upright one counts. Any other is called flat, and can be tilted, puckered or even three-dimensional. Either may be a saddle. One under which a bond of the slab has parted counts apart, as reacted. Reactions, alloying and defects weren't searched for. But for their difference, the energies are of the lower of flat and heaped, and a positive binding is a gain.", "known_errors": "This method missed our own marks against measurements. In r²SCAN+rVV10, dimers' binding on metals had a median error of 47% (0.09 eV; always guessing the measured median gives 34%), too strong in 6 of 14, with the right sign in 10 of 11 changes over 0.1 eV. Lone atoms' binding, nearly all on metals, had a median error of 26% (0.53 eV; always guessing the measured median gives 15%), too strong in 21 of 26, with the right sign in 48 of 62 changes over 0.1 eV. Whether the flat cluster of six is the lower gave the observed wetting in 50 of 59 pairs, and wrongly said 'wets' in 9 and 'does not wet' in 0, while guessing that metals alone are wetted gets 50. No nitride, silica or passivated face was among these. A search of twice the effort from another seed, on 25 random pairs of this sort, ended over 0.1 eV lower for 8 of 129 structures and as much higher for 1 (by at most 1.2 eV, or 11% of that one's binding against free atoms). It found 6 forms that the first hadn't, and missed 3. With a denser mesh (and a metal one layer thicker) or a wider sheet, the binding per atom of 12 clusters of four against free atoms moved by at most 0.09 eV (2%). Heaped less flat moved by at most 0.11 eV (10% of its mean size), but for one case whose new search missed the lowest heap, by 2.0 eV.", "energies_eV": {"heaped less flat, for the whole cluster (positive if flat is lower)": {"r²SCAN+rVV10": 1.44, "RPBE": 0.9, "PBEsol": 1.22}, "binding per atom, against lone adatoms": {"r²SCAN+rVV10": 0.65, "RPBE": 0.8, "PBEsol": 0.8}, "binding of the last atom, against a lone adatom": {"r²SCAN+rVV10": 0.98, "RPBE": 1.11, "PBEsol": 1.13}, "energy per atom over the bulk metal": {"r²SCAN+rVV10": 0.77, "RPBE": 0.94, "PBEsol": 0.89}, "binding per atom, against free atoms": {"r²SCAN+rVV10": 4.1, "RPBE": 3.87, "PBEsol": 4.93}, "binding against two clusters, of 2 and 2 atoms": {"r²SCAN+rVV10": 1.36, "RPBE": 1.43, "PBEsol": 1.39}}, "agreement_on_the_sign": {"heaped less flat, for the whole cluster (positive if flat is lower)": "all 3 methods agree", "binding per atom, against lone adatoms": "all 3 methods agree"}, "changes_of_form": ["The methods' values for the flat cluster are of unlike magnetic states, whose atoms' moments sum to 6.4 μB in r²SCAN+rVV10, 5.5 μB in RPBE and 0.0 μB in PBEsol."], "structures_in_r²SCAN+rVV10": {"surface_cell_ang": [[10.07, 0.0], [0.0, 10.07]], "flat": {"shape": "planar", "raised_atoms": 0, "distances_between_neighbours_ang": [2.57, 2.57, 2.57, 2.57, 3.28], "each_atom's_nearest_in_the_slab_ang": ["Cu 2.55, Cu 2.59, Cu 2.59, Cu 2.75", "Cu 2.54, Cu 2.59, Cu 2.59, Cu 2.75", "Cu 2.54, Cu 2.64, Cu 2.64, Cu 2.70", "Cu 2.54, Cu 2.63, Cu 2.64, Cu 2.70"], "heights_over_the_clean_slab's_highest_atom_but_H_ang": [1.9, 1.9, 1.95, 1.95], "largest_move_of_a_slab_atom_but_H_ang": 0.09, "bader_charge_e": 2.61, "atoms'_Hirshfeld_moments_muB": [1.7, 1.7, 1.5, 1.5], "moment_of_the_cell_muB": 6.8, "work_function_eV": 3.51, "binding_within_the_cluster_lifted_off_and_frozen_eV": 5.71, "binding_of_that_frozen_cluster_to_the_slab_eV": 10.7, "distance_to_its_periodic_image_ang": 7.5, "atoms_from_its_middle_ang": ["Ti 1.40 1.40 -0.02", "Ti -1.40 -1.40 -0.02", "Ti -1.16 1.16 0.02", "Ti 1.16 -1.16 0.02"], "nearest_slab_atoms_ang": ["Cu 0.00 0.00 -1.92", "Cu -2.57 -2.57 -1.96", "Cu 2.57 2.57 -1.96", "Cu -2.58 -0.01 -1.86", "Cu -0.01 -2.58 -1.86", "Cu 2.58 0.01 -1.86", "Cu 0.01 2.58 -1.86", "Cu 2.51 -2.51 -1.89", "Cu -2.51 2.51 -1.89"]}, "heaped": {"shape": "three-dimensional", "raised_atoms": 1, "distances_between_neighbours_ang": [2.55, 2.57, 2.57, 2.62, 2.62, 3.27], "each_atom's_nearest_in_the_slab_ang": ["Cu 2.50, Cu 2.57, Cu 2.63, Cu 2.68", "Cu 2.59, Cu 2.61, Cu 2.61, Cu 2.73", "Cu 2.50, Cu 2.57, Cu 2.63, Cu 2.69", "Cu 3.92"], "heights_over_the_clean_slab's_highest_atom_but_H_ang": [1.89, 1.93, 1.89, 3.9], "largest_move_of_a_slab_atom_but_H_ang": 0.1, "bader_charge_e": 2.15, "atoms'_Hirshfeld_moments_muB": [1.1, 0.7, 1.1, 1.8], "moment_of_the_cell_muB": 5.0, "work_function_eV": 3.26, "binding_within_the_cluster_lifted_off_and_frozen_eV": 6.43, "binding_of_that_frozen_cluster_to_the_slab_eV": 8.55, "distance_to_its_periodic_image_ang": 7.5, "atoms_from_its_middle_ang": ["Ti 0.74 1.57 -0.51", "Ti 0.99 -0.98 -0.48", "Ti -1.57 -0.74 -0.51", "Ti -0.15 0.16 1.50"], "nearest_slab_atoms_ang": ["Cu -0.39 0.38 -2.40", "Cu -0.39 2.90 -2.40", "Cu -2.92 0.38 -2.40", "Cu 2.19 -2.20 -2.42", "Cu 2.22 0.38 -2.33", "Cu -0.38 -2.23 -2.33", "Cu 2.15 2.89 -2.38", "Cu -2.89 -2.16 -2.37"]}}, "lone_adatom": {"binding_against_the_free_atom_eV": {"r²SCAN+rVV10": 3.45, "RPBE": 3.08, "PBEsol": 4.13}, "in_r²SCAN+rVV10": {"each_atom's_nearest_in_the_slab_ang": ["Cu 2.51, Cu 2.52, Cu 2.53, Cu 2.54"], "heights_over_the_clean_slab's_highest_atom_but_H_ang": [1.76], "largest_move_of_a_slab_atom_but_H_ang": 0.06, "bader_charge_e": 0.95, "atoms'_Hirshfeld_moments_muB": [1.9], "moment_of_the_cell_muB": 2.3, "work_function_eV": 3.79}}, "free_atom's_unpaired_electrons": {"r²SCAN+rVV10": 4.0, "RPBE": 3.7, "PBEsol": 4.0}, "bulk_metal_cohesive_energy_eV": {"r²SCAN+rVV10": 4.87, "RPBE": 4.81, "PBEsol": 5.82}, "clean_slab_in_r²SCAN+rVV10": {"work_function_eV": 4.6}, "other_runs": "Those of the lone adatom, the clean slab and the other references are in this pair's record of two atoms, and each smaller cluster's in its own.", "run_times": ["search for a cluster's structures on the learned potential PET-MAD-S v1.6.0 (84 atoms): 411 s on 8 vCPUs (AMD EPYC).", "search for a cluster's structures on the learned potential PET-OMat-S v1.0.0 (84 atoms): 370 s on 8 vCPUs (AMD EPYC).", "r²SCAN+rVV10 points of a first look at a cluster (first steps chosen on PET-MAD-S v1.6.0, corrected to them), in the DFT code, 5 runs (84 atoms): 396 to 1,983 s each on 8 vCPUs (AMD EPYC 9755, Intel Xeon).", "r²SCAN+rVV10 points of a first look at a cluster (first steps chosen on PET-OMat-S v1.0.0, corrected to them), in the DFT code, 5 runs (84 atoms): 526 to 763 s each on 8 vCPUs (AMD EPYC 9755, Intel Xeon).", "r²SCAN+rVV10 points that relax a cluster (first steps chosen on PET-MAD-S v1.6.0, corrected to them), in the DFT code, 2 runs (84 atoms): 485 to 1,767 s each on 8 vCPUs (AMD EPYC 9755, Intel Xeon).", "r²SCAN+rVV10 points that relax a cluster (first steps chosen on PET-OMat-S v1.0.0, corrected to them), in the DFT code (84 atoms): 3,051 s on 8 vCPUs (AMD EPYC 9755).", "r²SCAN+rVV10 points that relax a cluster, with the search for lower states (first steps chosen on PET-MAD-S v1.6.0, corrected to them), in the DFT code, 2 runs (84 atoms): 1,982 to 3,092 s each on 16 vCPUs (AMD EPYC, AMD EPYC 9755).", "r²SCAN+rVV10 points that relax a cluster, with the search for lower states (first steps chosen on PET-OMat-S v1.0.0, corrected to them), in the DFT code (84 atoms): 2,305 s on 16 vCPUs (Intel Xeon).", "RPBE points that relax a cluster, with the search for lower states (first steps chosen on PET-MAD-S v1.6.0, corrected to them), in the DFT code (84 atoms): 1,323 s on 16 vCPUs (Intel Xeon).", "PBEsol points that relax a cluster, with the search for lower states (first steps chosen on PET-MAD-S v1.6.0, corrected to them), in the DFT code (84 atoms): 1,592 s on 16 vCPUs (Intel Xeon).", "r²SCAN+rVV10 single points of a cluster lifted off its slab, with the search for lower states, in the DFT code, 2 runs (4 atoms): 292 to 656 s each on 8 vCPUs (AMD EPYC 9755).", "RPBE points that relax a cluster, with the search for lower states (first steps chosen on PET-OMat-S v1.0.0, corrected to them), in the DFT code (84 atoms): 3,839 s on 16 vCPUs (Intel Xeon).", "PBEsol points that relax a cluster, with the search for lower states (first steps chosen on PET-OMat-S v1.0.0, corrected to them), in the DFT code (84 atoms): 1,425 s on 16 vCPUs (Intel Xeon)."]}